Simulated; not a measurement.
{"formula": "FrY(CO3)2", "space_group": "C2/c", "property": "Bader charges", "method": {"name": "r²SCAN, with Bader's analysis of the density", "program": "our DFT code", "known_error": "In our tests on over 100 crystals, our DFT code's and VASP's mean charges of an element differed by 0.01 e in the median, and by about 0.3 e at most, in perchlorates, where our DFT code's match a calculation with all the electrons."}, "notes": ["A Bader charge is not an oxidation state: in a salt it's usually smaller, and in an alloy it also counts how the atoms share the space.", "Our own script averages the atoms' charges, and gives any maximum of the density on a bond between two like atoms of a non-metal or metalloid to those atoms.", "The values leave out spin–orbit coupling.", "The remaining notes are on the crystal's structure and ground state.", "Nearly all the compounds of Fr from which the hull is built are copies of like elements' compounds, so a missing competing phase is likelier than usual.", "The gap in r²SCAN is typically 20 to 30% too narrow, by our tests."], "structure": {"cell": {"a": 9.121, "b": 9.204, "c": 7.478, "beta": 111.34}, "sites": [["Fr", "4e", 0, 0.0926, 0.25], ["Y", "4e", 0, 0.591, 0.25], ["C", "8f", 0.2167, 0.3674, 0.2298], ["O", "8f", 0.0843, 0.3784, 0.0838], ["O", "8f", 0.1789, 0.2259, 0.7627], ["O", "8f", 0.2335, 0.4571, 0.3676]], "relaxed_in": "r²SCAN", "starting_structure": "a guess, made by putting other elements into another crystal's structure, with its cell estimated from like compounds, by learned potentials and a fit to DFT's volumes"}, "values": {"mean_charges_e": {"Fr": 0.92, "Y": 2.37, "C": 2.35, "O": -1.33}, "mean_basin_volumes_Å3": {"Fr": 35.5, "Y": 12.5, "C": 3.0, "O": 15.4}}, "ground_state": {"method": "r²SCAN", "program": "our DFT code", "energy_above_hull_meV_per_atom": 0, "magnetic_order": "none"}, "run_times": {"this_property": ["Our DFT code, r²SCAN single point with Bader charges (20 atoms, 144 k-points): 21 s on 16 vCPUs (Intel Xeon)."]}}